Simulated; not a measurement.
{"material": "Pmmn Cu₃Al(001) on Pna2₁ LiB₃O₅(210)", "family": "metals on semiconductors and insulators", "design": {"substrate": "LiB3O5", "film": "Cu3Al", "fit": 1}, "method": "One abrupt interface between two stoichiometric slabs in vacuum, at 0 K, with the film strained to the substrate. Indices are on the axes of each space group's standard setting. Each crystal was relaxed beforehand in r²SCAN+rVV10 in VASP. The learned potential PET-MAD ranked its faces and endings, and with D3 chose the arrangement, and but for magnetic metals and some other magnets set the film's thinning and inner displacements and each slab's far face, which DFT holds as they are. r²SCAN+rVV10 in our DFT code (PAW, 480 eV, dipole correction) relaxed up to 6 Å on each side of the interface, and the same atoms of each slab alone, for up to three pairs of endings. The values are those of the pair with the highest work of separation less the cost of its two cuts, which is the potential's less what the bare slabs gain in DFT. Band edges are those of the unstrained bulk crystals in HSE06, plus any spin–orbit shift from r²SCAN in VASP, lined up by the atoms' potentials in each slab's middle, and followed to the interface along any field there.", "check_against_measurements": {"summary": "The barriers were compared with published measurements on 249 pairs, whatever face was measured and with a pair's two barriers related by its measured gap, and were 0.45 eV off for electrons and 0.53 for holes (root mean square), with the largest misses on wide gaps. Their differences between two substrates under one metal beat predicting none, though for electrons only narrowly without the gaps of over 5 eV, but those between two metals on one substrate didn't: they were 0.44 eV off against 0.38, though 70% of those measured at 0.2 eV or more had the right sign. The works were compared with those of 62 pairs, mostly from liquid drops on ceramics or glass and then raised by 28% (the median by which the solid metals' calculated surface energies exceed their liquids' measured surface tensions), and were 0.76 J/m² too high on average, most of all on nitrides, SiC and diamond, and their differences were worse than predicting none (1.04 against 0.54 J/m²). The dipole is unchecked. Where two metals' barriers were calculated to differ by 0.65 eV or more, the measured difference was typically a third of that, so a ranking of metals is the calculation's, and may not hold in real contacts. The 25 electron barriers that were calculated at 0.6 eV or less, with 1.5 eV or more for holes, were 0.5 eV too low on average. About a fifth of the library was added after this comparison: most of its magnets, ordered alloys and semimetals, every crystal of over 24 atoms, and those with Pr, Nd or a noble gas. Eleven electron barriers with those metals, seven of them Cr's, were then 0.77 eV off, or 0.43 without Cr on BN, which was 2.2 eV too low. Three more were stopped unfinished.", "properties": {"electron barrier": {"bar": "missed, with an error in a change of substrate of 0.63 eV, against a bar of 0.40 and 1.31 for predicting no change", "least_change_taken_as_resolved": "0.65 eV"}, "hole barrier": {"bar": "missed, with an error in a change of substrate of 0.80 eV, against a bar of 0.40 and 1.71 for predicting no change", "least_change_taken_as_resolved": "0.8 eV"}}, "failed": {"a barrier's change between two metals on one substrate": "an error of 0.44 eV, against a bar of 0.40 and 0.38 for predicting no change", "work of separation": "an error in a change of 1.04 J/m², against a bar of 0.45 and 0.54 for predicting no change"}}, "known_limit": "Against measurements of liquid metals on crystals with a gap, this method's works of separation did worse than predicting no change. They are those of ideal, clean faces, and can be many times the measured ones, above all on diamond, SiC and nitrides.", "warnings": ["Only those faces of LiB₃O₅ that have small cells were tried, so it may have one of lower energy.", "Nothing tests how far the two crystals would react in time, or whether this interface could be grown. Other faces, endings or oxygen contents can give very different values."], "caution": "Some of these results are doubtful; see the notes after them.", "substrate": {"formula": "LiB3O5", "space_group": "Pna2_1", "lattice_lengths_A": [8.302, 7.328, 5.168], "face": "(210)", "cells_in_the_ending": 1, "outer_planes_before_relaxing": "BO, LiO₂ at 0.4 Å, BO at 0.8 Å, LiBO₃ at 1.2 Å (the cut goes through a plane of LiB₂O₄, and leaves it partly filled, with BO)", "on_the_relaxed_bare_face": "each element's outermost atom lies at a depth of 0.0 Å for O, 0.5 Å for B and 0.8 Å for Li", "hse06_gap_eV": 8.42, "r2scan_rvv10_gap_without_spin_orbit_coupling_eV": 7.15, "spin_orbit_coupling_included": false, "bare_ionisation_energy_eV": 9.25, "bare_electron_affinity_eV": 0.84}, "film": {"formula": "Cu3Al", "space_group": "Pmmn", "lattice_lengths_A": [4.175, 5.096, 4.498], "face": "(001)", "cells_in_the_ending": 1, "outer_planes_before_relaxing": "CuAl, Cu₂ at 0.8 Å, Cu₂ at 2.2 Å", "on_the_relaxed_bare_face": "each element's outermost atom lies at a depth of 0.0 Å for Al and 0.1 Å for Cu", "note": "The lattice lengths are the unstrained crystal's, and the bare levels the strained film's.", "bare_work_function_eV": 4.61}, "fit": "4 cells of Cu₃Al(001) on 1 of LiB₃O₅(210), with [010] along [001], in 87.0 Å² and 276 atoms; the film is strained by +1.4% and +0.9% in the plane and −0.8% along its normal", "values": {"electron_barrier_eV": 2.89, "hole_barrier_eV": 5.52, "work_of_separation_J_per_m2": 0.71, "shortest_distance_across_A": 1.83, "interface_dipole_eV": 0.88}, "standard_errors": {}, "definitions": {"electron_barrier_eV": "The substrate's conduction edge less the Fermi level.", "hole_barrier_eV": "The Fermi level less the substrate's valence edge.", "work_of_separation_J_per_m2": "The energy to part the interface into two relaxed slabs, with the film still strained.", "shortest_distance_across_A": "The shortest distance between an atom of the substrate and one of the film.", "interface_dipole_eV": "How far joining raises the film's levels against the substrate's, from where a common vacuum level puts them."}, "search": ["the learned potential PET-MAD, with D3's dispersion, relaxed 32 placings of 2 pairs of endings, and has a work of separation of 0.95 J/m² for this one", "LiB₃O₅ ends, before relaxing and in one cell of its face, in BO, LiO₂ at 0.4 Å, BO at 0.8 Å, LiBO₃ at 1.2 Å (the cut goes through a plane of LiB₂O₄, and leaves it partly filled, with BO)", "Cu₃Al ends, before relaxing and in one cell of its face, in CuAl, Cu₂ at 0.8 Å, Cu₂ at 2.2 Å"], "other_endings": ["in the same DFT with Cu₃Al ending in Cu₂, CuAl at 0.8 Å, CuAl at 2.3 Å, which ranks 0.22 J/m² behind: electron barrier 3.60 eV, hole barrier 4.82 eV, dipole +0.45 eV and work of separation 0.46 J/m², with a bare work function of 4.89 eV for Cu₃Al and Al–O nearest across (its joined cell's furthest atom, of Li, moved 0.98 Å; less sure, for a rearranged bare slab)"], "bonding": "shortest distance across 1.83 Å (Al–O, the film's atom first); contacts within 1.17 times their covalent radii and 0.7 Å of both atoms' shortest: Al–O 4.6 per nm² at 1.83–2.09 Å, Cu–B 1.1 per nm² at 2.19 Å, Cu–Li 2.3 per nm² at 2.64–2.72 Å", "structure": {"cell_A": [[5.168, 0.0, 0.0], [0.0, 16.844, 0.0], [0.0, 0.0, 44.8]], "symbols": "O B O Li O O B Li O O O B B O O O B B B B O O O B B O O O Li B O O Li O B O O B O Li O O B Li O O O B B O O O B B B B O O O B B O O O Li B O O Li O B O O B O Li O O B Li O O O B B O O O B B B B O O O B B O O O Li B O O Li O B O O B O Li O O B Li O O O B B O O O B B B B O O O B B O O O Li B O O Li O B O O B O Li O O B Li O O O B B O O O B B B B O O O B B O O O Li B O O Li O B O Al Cu Cu Cu Cu Cu Cu Al Al Cu Cu Cu Cu Cu Cu Al Al Cu Cu Cu Cu Cu Cu Al Al Cu Cu Cu Cu Cu Cu Al Al Cu Cu Cu Cu Cu Cu Al Al Cu Cu Cu Cu Cu Cu Al Al Cu Cu Cu Cu Cu Cu Al Al Cu Cu Cu Cu Cu Cu Al Al Cu Cu Cu Cu Cu Cu Al Al Cu Cu Cu Cu Cu Cu Al Al Cu Cu Cu Cu Cu Cu Al Al Cu Cu Cu Cu Cu Cu Al", "substrate_atoms": 180, "positions_from_the_learned_potential_A": [[3.43, 4.44, 6.71], [3.02, 11.36, 7.17], [3.61, 12.52, 6.81], [0.55, 16.65, 7.9], [3.73, 10.16, 7.1], [4.2, 6.62, 7.42], [4.3, 5.19, 7.26], [2.21, 3.4, 7.54], [5.08, 1.69, 7.94], [0.19, 13.89, 7.67], [1.8, 11.37, 7.81], [4.99, 7.31, 8.24], [4.43, 12.94, 7.85], [0.33, 4.69, 7.92], [3.77, 16.63, 8.22], [2.14, 14.93, 8.29], [3.62, 9.38, 8.2], [3.92, 1.16, 8.27], [1.21, 5.45, 8.63], [1.2, 14.04, 8.61], [4.65, 8.6, 8.65], [1.01, 6.83, 8.78], [2.82, 1.94, 8.76], [1.69, 10.6, 8.94], [2.83, 15.93, 9.07], [4.31, 12.28, 9.04], [2.53, 9.47, 9.05], [2.23, 4.81, 9.21], [4.98, 3.14, 9.18], [1.88, 1.34, 9.59], [1.77, 16.82, 9.59], [1.19, 13.32, 9.79], [2.34, 7.73, 10.01], [0.89, 10.91, 9.97], [0.21, 12.28, 10.03], [3.56, 15.33, 10.23], [1.12, 2.1, 10.45], [2.86, 5.01, 10.48], [3.62, 6.31, 10.5], [5.09, 9.42, 10.72], [3.82, 3.92, 10.71], [4.45, 0.6, 10.89], [4.42, 16.1, 10.95], [2.53, 13.99, 11.19], [4.8, 12.43, 11.37], [0.16, 7.61, 11.43], [1.82, 5.12, 11.5], [0.32, 1.44, 11.49], [4.42, 6.55, 11.57], [0.16, 15.42, 11.78], [3.81, 10.3, 11.83], [2.23, 8.5, 11.87], [3.8, 3.24, 11.88], [3.8, 11.66, 11.88], [1.22, 16.13, 12.32], [1.22, 7.7, 12.32], [4.82, 2.44, 12.33], [1.22, 0.64, 12.36], [2.73, 12.38, 12.4], [1.83, 4.38, 12.63], [2.86, 9.54, 12.68], [4.39, 5.85, 12.72], [2.73, 3.32, 12.76], [2.23, 15.33, 12.77], [5.16, 13.82, 12.96], [1.83, 11.72, 13.24], [1.8, 10.37, 13.26], [1.22, 7.04, 13.51], [2.58, 1.51, 13.53], [1.03, 4.64, 13.7], [0.27, 5.92, 13.73], [3.61, 8.91, 13.79], [1.03, 12.5, 14.02], [2.86, 15.49, 14.08], [3.61, 16.77, 14.11], [5.16, 3.06, 14.28], [3.81, 14.37, 14.3], [4.39, 11.04, 14.55], [4.41, 9.69, 14.57], [2.58, 7.6, 14.85], [4.82, 6.09, 15.04], [0.14, 1.25, 15.05], [1.8, 15.56, 15.09], [0.27, 11.88, 15.13], [4.41, 0.19, 15.18], [0.14, 9.04, 15.41], [3.81, 3.93, 15.45], [2.23, 2.12, 15.48], [3.8, 13.71, 15.49], [3.8, 5.29, 15.49], [1.22, 9.75, 15.93], [1.22, 1.33, 15.93], [4.82, 12.91, 15.94], [1.22, 11.11, 15.98], [2.73, 6.0, 16.01], [1.83, 14.85, 16.24], [2.86, 3.16, 16.29], [4.39, 16.32, 16.33], [2.73, 13.79, 16.37], [2.23, 8.95, 16.38], [5.16, 7.44, 16.57], [1.83, 5.34, 16.85], [1.8, 4.0, 16.87], [1.22, 0.67, 17.12], [2.58, 11.98, 17.14], [1.03, 15.11, 17.31], [0.27, 16.39, 17.34], [3.61, 2.53, 17.4], [1.03, 6.13, 17.63], [2.86, 9.12, 17.69], [3.61, 10.39, 17.72], [5.16, 13.53, 17.89], [3.81, 7.99, 17.91], [4.39, 4.66, 18.16], [4.41, 3.32, 18.18], [2.58, 1.22, 18.47], [4.82, 16.55, 18.65], [0.14, 11.72, 18.66], [1.8, 9.18, 18.7], [0.27, 5.5, 18.74], [4.41, 10.66, 18.79], [0.14, 2.66, 19.02], [3.81, 14.4, 19.06], [2.23, 12.59, 19.09], [3.8, 7.33, 19.1], [3.8, 15.75, 19.1], [1.18, 3.38, 19.59], [1.22, 11.8, 19.53], [4.78, 6.5, 19.57], [1.2, 4.74, 19.6], [2.75, 16.48, 19.65], [1.82, 8.44, 19.82], [2.85, 13.65, 19.9], [4.35, 9.98, 19.97], [2.73, 7.4, 19.99], [2.21, 2.66, 20.12], [5.08, 1.01, 20.17], [1.85, 15.82, 20.48], [1.81, 14.48, 20.48], [1.26, 11.08, 20.69], [2.95, 5.33, 20.21], [1.01, 8.69, 20.89], [0.3, 9.98, 20.93], [3.61, 13.0, 21.02], [1.06, 16.62, 21.27], [2.84, 2.81, 21.43], [3.66, 4.07, 21.5], [5.13, 7.09, 21.44], [3.76, 1.69, 21.63], [4.42, 15.13, 21.68], [4.35, 13.8, 21.84], [3.06, 11.28, 21.45], [4.84, 10.14, 22.23], [0.2, 5.39, 22.47], [1.8, 2.92, 22.47], [0.25, 15.99, 22.31], [4.41, 4.34, 22.6], [5.02, 13.21, 22.92], [3.78, 8.03, 22.74], [2.38, 6.12, 23.02], [3.77, 0.98, 22.79], [3.87, 9.42, 22.79], [0.74, 14.0, 23.65], [1.22, 5.44, 23.37], [4.72, 0.11, 23.14], [1.13, 15.23, 23.25], [2.83, 10.16, 23.33], [1.83, 2.15, 23.57], [2.6, 7.44, 23.21], [4.33, 3.66, 23.78], [2.71, 1.11, 23.71], [1.18, 13.42, 24.78], [5.16, 11.86, 24.42], [1.76, 9.55, 23.97], [1.63, 8.18, 23.8], [1.1, 4.86, 24.6], [2.39, 16.16, 24.46], [0.99, 2.39, 24.65], [0.16, 3.64, 24.81], [0.9, 10.23, 24.72], [3.53, 16.18, 38.09], [0.95, 16.18, 38.04], [4.83, 14.07, 37.49], [2.24, 14.07, 37.48], [4.82, 16.18, 35.92], [2.24, 16.18, 35.92], [3.53, 14.07, 35.27], [0.95, 14.07, 35.25], [3.53, 16.18, 33.75], [0.95, 16.18, 33.76], [4.82, 14.07, 33.05], [2.24, 14.08, 33.05], [4.83, 16.18, 31.59], [2.24, 16.18, 31.59], [3.53, 14.09, 30.87], [0.95, 14.08, 30.89], [3.54, 16.19, 29.34], [0.95, 16.19, 29.37], [4.86, 14.08, 28.7], [2.23, 14.08, 28.68], [4.87, 16.2, 27.07], [2.22, 16.19, 27.11], [3.58, 14.12, 26.66], [0.99, 14.06, 26.45], [3.53, 3.55, 38.09], [0.95, 3.54, 38.04], [4.83, 1.44, 37.49], [2.24, 1.44, 37.48], [4.82, 3.54, 35.92], [2.24, 3.55, 35.92], [3.53, 1.44, 35.27], [0.95, 1.44, 35.25], [3.53, 3.55, 33.75], [0.95, 3.55, 33.76], [4.82, 1.44, 33.05], [2.24, 1.44, 33.05], [4.83, 3.55, 31.59], [2.24, 3.55, 31.59], [3.53, 1.43, 30.85], [0.94, 1.44, 30.86], [3.56, 3.54, 29.39], [0.93, 3.54, 29.36], [4.84, 1.46, 28.64], [2.22, 1.44, 28.65], [4.83, 3.57, 26.99], [2.3, 3.54, 27.25], [3.53, 1.41, 26.59], [0.95, 1.49, 26.37], [3.53, 7.76, 38.09], [0.95, 7.76, 38.04], [4.83, 5.65, 37.49], [2.24, 5.65, 37.48], [4.82, 7.76, 35.92], [2.24, 7.76, 35.92], [3.53, 5.65, 35.27], [0.95, 5.65, 35.25], [3.53, 7.76, 33.75], [0.95, 7.76, 33.76], [4.82, 5.65, 33.05], [2.24, 5.66, 33.05], [4.83, 7.76, 31.59], [2.24, 7.76, 31.59], [3.53, 5.66, 30.87], [0.95, 5.65, 30.88], [3.53, 7.74, 29.37], [0.95, 7.74, 29.39], [4.84, 5.63, 28.69], [2.22, 5.64, 28.66], [4.85, 7.73, 27.14], [2.22, 7.74, 27.12], [3.54, 5.69, 26.61], [0.96, 5.63, 26.4], [3.53, 11.97, 38.09], [0.95, 11.97, 38.04], [4.83, 9.86, 37.49], [2.24, 9.86, 37.48], [4.82, 11.97, 35.92], [2.24, 11.97, 35.92], [3.53, 9.86, 35.27], [0.95, 9.86, 35.25], [3.53, 11.97, 33.75], [0.95, 11.97, 33.76], [4.82, 9.86, 33.05], [2.24, 9.87, 33.05], [4.83, 11.97, 31.59], [2.24, 11.97, 31.59], [3.53, 9.85, 30.88], [0.94, 9.86, 30.9], [3.53, 11.97, 29.45], [0.95, 11.97, 29.4], [4.84, 9.85, 28.73], [2.21, 9.84, 28.72], [4.8, 11.97, 27.26], [2.29, 11.95, 27.26], [3.52, 9.84, 26.7], [0.91, 9.88, 26.5]], "relaxed_positions_A": [[3.43, 4.44, 6.71], [3.02, 11.36, 7.17], [3.61, 12.52, 6.81], [0.55, 16.65, 7.9], [3.73, 10.16, 7.1], [4.2, 6.62, 7.42], [4.3, 5.19, 7.26], [2.21, 3.4, 7.54], [5.08, 1.69, 7.94], [0.19, 13.89, 7.67], [1.8, 11.37, 7.81], [4.99, 7.31, 8.24], [4.43, 12.94, 7.85], [0.33, 4.69, 7.92], [3.77, 16.63, 8.22], [2.14, 14.93, 8.29], [3.62, 9.38, 8.2], [3.92, 1.16, 8.27], [1.21, 5.45, 8.63], [1.2, 14.04, 8.61], [4.65, 8.6, 8.65], [1.01, 6.83, 8.78], [2.82, 1.94, 8.76], [1.69, 10.6, 8.94], [2.83, 15.93, 9.07], [4.31, 12.28, 9.04], [2.53, 9.47, 9.05], [2.23, 4.81, 9.21], [4.98, 3.14, 9.18], [1.88, 1.34, 9.59], [1.77, 16.82, 9.59], [1.19, 13.32, 9.79], [2.34, 7.73, 10.01], [0.89, 10.91, 9.97], [0.21, 12.28, 10.03], [3.56, 15.33, 10.23], [1.12, 2.1, 10.45], [2.86, 5.01, 10.48], [3.62, 6.31, 10.5], [5.09, 9.42, 10.72], [3.82, 3.92, 10.71], [4.45, 0.6, 10.89], [4.42, 16.1, 10.95], [2.53, 13.99, 11.19], [4.8, 12.43, 11.37], [0.16, 7.61, 11.43], [1.82, 5.12, 11.5], [0.32, 1.44, 11.49], [4.42, 6.55, 11.57], [0.16, 15.42, 11.78], [3.81, 10.3, 11.83], [2.23, 8.5, 11.87], [3.8, 3.24, 11.88], [3.8, 11.66, 11.88], [1.22, 16.13, 12.32], [1.22, 7.7, 12.32], [4.82, 2.44, 12.33], [1.22, 0.64, 12.36], [2.73, 12.38, 12.4], [1.83, 4.38, 12.63], [2.86, 9.54, 12.68], [4.39, 5.85, 12.72], [2.73, 3.32, 12.76], [2.23, 15.33, 12.77], [5.16, 13.82, 12.96], [1.83, 11.72, 13.24], [1.8, 10.37, 13.26], [1.22, 7.04, 13.51], [2.58, 1.51, 13.53], [1.03, 4.64, 13.7], [0.27, 5.92, 13.73], [3.61, 8.91, 13.79], [1.03, 12.5, 14.02], [2.86, 15.49, 14.08], [3.61, 16.77, 14.11], [5.16, 3.06, 14.28], [3.81, 14.37, 14.3], [4.39, 11.04, 14.55], [4.41, 9.69, 14.57], [2.58, 7.6, 14.85], [4.82, 6.09, 15.04], [0.14, 1.25, 15.05], [1.8, 15.56, 15.09], [0.27, 11.88, 15.13], [4.41, 0.19, 15.18], [0.14, 9.04, 15.41], [3.81, 3.93, 15.45], [2.23, 2.12, 15.48], [3.8, 13.71, 15.49], [3.8, 5.29, 15.49], [1.22, 9.75, 15.93], [1.22, 1.33, 15.93], [4.82, 12.91, 15.94], [1.22, 11.11, 15.98], [2.73, 6.0, 16.01], [1.83, 14.85, 16.24], [2.86, 3.16, 16.29], [4.39, 16.32, 16.33], [2.73, 13.79, 16.37], [2.23, 8.95, 16.38], [5.16, 7.44, 16.57], [1.83, 5.34, 16.85], [1.8, 4.0, 16.87], [1.22, 0.67, 17.12], [2.58, 11.98, 17.14], [1.03, 15.11, 17.31], [0.27, 16.39, 17.34], [3.61, 2.53, 17.4], [1.03, 6.13, 17.63], [2.86, 9.12, 17.69], [3.61, 10.39, 17.72], [5.16, 13.53, 17.89], [3.81, 7.99, 17.91], [4.39, 4.66, 18.16], [4.41, 3.32, 18.18], [2.58, 1.22, 18.47], [4.82, 16.55, 18.65], [0.14, 11.72, 18.66], [1.8, 9.18, 18.7], [0.27, 5.5, 18.74], [4.41, 10.66, 18.79], [0.14, 2.66, 19.02], [3.81, 14.4, 19.06], [2.23, 12.59, 19.09], [3.8, 7.33, 19.1], [3.8, 15.75, 19.1], [1.19, 3.38, 19.59], [1.22, 11.8, 19.54], [4.81, 6.54, 19.56], [1.2, 4.75, 19.6], [2.74, 16.48, 19.62], [1.82, 8.46, 19.84], [2.84, 13.65, 19.91], [4.39, 9.93, 19.92], [2.73, 7.4, 19.99], [2.22, 2.64, 20.09], [5.09, 1.06, 20.24], [1.83, 15.83, 20.46], [1.79, 14.49, 20.45], [1.23, 11.1, 20.72], [2.65, 5.5, 20.68], [1.02, 8.71, 20.91], [0.27, 9.99, 20.93], [3.57, 13.02, 21.04], [1.04, 16.63, 21.23], [2.84, 2.8, 21.42], [3.64, 4.06, 21.48], [5.1, 7.13, 21.5], [3.76, 1.68, 21.6], [4.4, 15.15, 21.66], [4.35, 13.82, 21.84], [2.81, 11.49, 21.84], [4.79, 10.16, 22.21], [0.16, 5.38, 22.42], [1.78, 2.89, 22.42], [0.24, 16.0, 22.31], [4.4, 4.32, 22.59], [5.03, 13.22, 22.89], [3.75, 8.04, 22.71], [2.34, 6.13, 22.88], [3.75, 0.97, 22.77], [3.82, 9.43, 22.78], [0.78, 14.0, 23.62], [1.21, 5.43, 23.33], [4.73, 0.13, 23.12], [1.13, 15.25, 23.2], [2.79, 10.15, 23.33], [1.8, 2.14, 23.54], [2.57, 7.44, 23.16], [4.33, 3.66, 23.76], [2.69, 1.08, 23.66], [1.26, 13.44, 24.73], [5.19, 11.91, 24.62], [1.71, 9.52, 23.98], [1.59, 8.16, 23.76], [1.13, 4.84, 24.54], [2.35, 16.18, 24.52], [0.99, 2.38, 24.62], [0.16, 3.65, 24.83], [0.83, 10.2, 24.7], [3.57, 16.18, 38.15], [0.99, 16.18, 38.1], [4.87, 14.08, 37.55], [2.28, 14.08, 37.55], [4.87, 16.18, 35.98], [2.28, 16.18, 35.98], [3.57, 14.08, 35.33], [0.99, 14.08, 35.32], [3.57, 16.19, 33.81], [0.99, 16.18, 33.82], [4.86, 14.08, 33.11], [2.28, 14.08, 33.11], [4.87, 16.19, 31.65], [2.28, 16.18, 31.65], [3.57, 14.1, 30.91], [1.0, 14.09, 30.94], [3.58, 16.21, 29.37], [0.99, 16.2, 29.43], [4.91, 14.11, 28.75], [2.27, 14.09, 28.73], [4.91, 16.19, 27.11], [2.23, 16.18, 27.15], [3.63, 14.1, 26.7], [1.04, 14.01, 26.45], [3.57, 3.55, 38.15], [0.99, 3.55, 38.1], [4.87, 1.44, 37.55], [2.28, 1.44, 37.55], [4.87, 3.55, 35.98], [2.28, 3.55, 35.98], [3.57, 1.44, 35.33], [0.99, 1.45, 35.32], [3.57, 3.55, 33.81], [0.99, 3.55, 33.82], [4.86, 1.45, 33.11], [2.28, 1.45, 33.11], [4.87, 3.55, 31.65], [2.28, 3.55, 31.65], [3.57, 1.44, 30.89], [0.98, 1.45, 30.92], [3.61, 3.55, 29.42], [0.97, 3.55, 29.4], [4.89, 1.47, 28.68], [2.26, 1.45, 28.71], [4.86, 3.59, 26.96], [2.31, 3.56, 27.28], [3.56, 1.41, 26.66], [0.99, 1.5, 26.42], [3.57, 7.76, 38.15], [0.99, 7.76, 38.1], [4.87, 5.65, 37.55], [2.28, 5.66, 37.55], [4.87, 7.76, 35.98], [2.28, 7.76, 35.98], [3.57, 5.66, 35.33], [0.99, 5.66, 35.32], [3.57, 7.76, 33.81], [0.99, 7.76, 33.82], [4.86, 5.66, 33.11], [2.28, 5.66, 33.11], [4.87, 7.76, 31.65], [2.28, 7.76, 31.65], [3.57, 5.66, 30.91], [0.99, 5.65, 30.92], [3.57, 7.74, 29.41], [0.98, 7.74, 29.44], [4.89, 5.64, 28.71], [2.27, 5.65, 28.71], [4.89, 7.75, 27.18], [2.23, 7.77, 27.18], [3.57, 5.72, 26.65], [1.02, 5.65, 26.46], [3.57, 11.97, 38.15], [0.99, 11.97, 38.1], [4.87, 9.87, 37.55], [2.28, 9.87, 37.55], [4.87, 11.97, 35.98], [2.28, 11.97, 35.98], [3.57, 9.87, 35.33], [0.99, 9.87, 35.32], [3.57, 11.97, 33.81], [0.99, 11.97, 33.82], [4.86, 9.87, 33.11], [2.28, 9.87, 33.11], [4.87, 11.98, 31.65], [2.28, 11.97, 31.65], [3.57, 9.85, 30.93], [0.98, 9.86, 30.95], [3.58, 11.98, 29.49], [0.99, 11.97, 29.47], [4.88, 9.84, 28.77], [2.24, 9.85, 28.78], [4.86, 11.98, 27.32], [2.31, 11.96, 27.31], [3.54, 9.86, 26.75], [0.94, 9.91, 26.53]], "largest_force_eV_per_A": 0.06}, "notes_on_the_results": {"warnings": ["LiB₃O₅'s bare levels, and so the dipole, are those of its partly filled plane, and may be far from a real surface's. So may the line-up, where the crystals hardly bond.", "The joined cell has rearranged, moving an atom of O in LiB₃O₅ by 1.5 Å, and another search could end elsewhere.", "Alone, the slab of LiB₃O₅ has rearranged, moving an atom of Li by 1.3 Å. Its bare levels are that slab's, and the work is measured against it."]}, "run_times": ["structure search with the learned potential PET-MAD and D3 (276 atoms): 1,314 s on 16 vCPUs (AMD EPYC).", "r²SCAN+rVV10 potentials and edges of a bulk crystal in our DFT code (36 atoms): 8 s on 16 vCPUs (AMD EPYC).", "HSE06 band edges of a bulk crystal in our DFT code (36 atoms): 11 s on 60 vCPUs (AMD EPYC).", "r²SCAN+rVV10 relaxation of a slab in our DFT code, 5 runs (96 to 276 atoms): 142 to 2,669 s each on 16 vCPUs (AMD EPYC, Intel Xeon).", "r²SCAN+rVV10 single point of a slab in our DFT code, 5 runs (96 to 276 atoms): 85 to 789 s each on 16 vCPUs (AMD EPYC, Intel Xeon)."]}